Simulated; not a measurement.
{"material": "R-3m PdCoO₂(01-12) on Pmc2₁ ScAlN₂(010) [wurtzite (10-10)]", "family": "metals on semiconductors and insulators", "design": {"substrate": "ScAlN2", "film": "PdCoO2", "fit": 1}, "method": "One abrupt interface between two stoichiometric slabs in vacuum, at 0 K, with the film strained to the substrate. Indices are on the axes of each space group's standard setting. Each crystal was relaxed beforehand in r²SCAN+rVV10 in VASP. The learned potential PET-MAD ranked its faces and endings, and with D3 chose the arrangement, and but for magnetic metals and some other magnets set the film's thinning and inner displacements and each slab's far face, which DFT holds as they are. r²SCAN+rVV10 in our DFT code (PAW, 480 eV, dipole correction) relaxed up to 6 Å on each side of the interface, and the same atoms of each slab alone, for up to three pairs of endings. The values are those of the pair with the highest work of separation less the cost of its two cuts, which is the potential's less what the bare slabs gain in DFT. Band edges are those of the unstrained bulk crystals in HSE06, plus any spin–orbit shift from r²SCAN in VASP, lined up by the atoms' potentials in each slab's middle, and followed to the interface along any field there.", "check_against_measurements": {"summary": "The barriers were compared with published measurements on 249 pairs, whatever face was measured and with a pair's two barriers related by its measured gap, and were 0.45 eV off for electrons and 0.53 for holes (root mean square), with the largest misses on wide gaps. Their differences between two substrates under one metal beat predicting none, though for electrons only narrowly without the gaps of over 5 eV, but those between two metals on one substrate didn't: they were 0.44 eV off against 0.38, though 70% of those measured at 0.2 eV or more had the right sign. The works were compared with those of 62 pairs, mostly from liquid drops on ceramics or glass and then raised by 28% (the median by which the solid metals' calculated surface energies exceed their liquids' measured surface tensions), and were 0.76 J/m² too high on average, most of all on nitrides, SiC and diamond, and their differences were worse than predicting none (1.04 against 0.54 J/m²). The dipole is unchecked. Where two metals' barriers were calculated to differ by 0.65 eV or more, the measured difference was typically a third of that, so a ranking of metals is the calculation's, and may not hold in real contacts. The 25 electron barriers that were calculated at 0.6 eV or less, with 1.5 eV or more for holes, were 0.5 eV too low on average. About a fifth of the library was added after this comparison: most of its magnets, ordered alloys and semimetals, every crystal of over 24 atoms, and those with Pr, Nd or a noble gas. Eleven electron barriers with those metals, seven of them Cr's, were then 0.77 eV off, or 0.43 without Cr on BN, which was 2.2 eV too low. Three more were stopped unfinished.", "properties": {"electron barrier": {"bar": "missed, with an error in a change of substrate of 0.63 eV, against a bar of 0.40 and 1.31 for predicting no change", "least_change_taken_as_resolved": "0.65 eV"}, "hole barrier": {"bar": "missed, with an error in a change of substrate of 0.80 eV, against a bar of 0.40 and 1.71 for predicting no change", "least_change_taken_as_resolved": "0.8 eV"}}, "failed": {"a barrier's change between two metals on one substrate": "an error of 0.44 eV, against a bar of 0.40 and 0.38 for predicting no change", "work of separation": "an error in a change of 1.04 J/m², against a bar of 0.45 and 0.54 for predicting no change"}}, "warnings": ["Under this face, ScAlN₂'s ordered cell has planes with unlike shares of Sc and Al, where a random alloy's are alike. So its bare levels and the values belong to this ordering and ending, and needn't be the alloy's.", "ScAlN₂ is a small ordered cell, which stands for a crystal whose mixed atoms are usually disordered. Its gap and band edges may differ from a random one's by a few tenths of an eV.", "Nothing tests how far the two crystals would react in time, or whether this interface could be grown. Other faces, endings or oxygen contents can give very different values."], "caution": "Some of these results are doubtful; see the notes after them.", "substrate": {"formula": "ScAlN2", "space_group": "Pmc2_1", "lattice_lengths_A": [3.322, 5.916, 4.934], "face": "(010)", "cells_in_the_ending": 1, "outer_planes_before_relaxing": "ScN, AlN at 1.0 Å, AlN at 2.8 Å", "on_the_relaxed_bare_face": "each element's outermost atom lies at a depth of 0.0 Å for Sc, 0.0 Å for N and 0.9 Å for Al", "hse06_gap_eV": 4.21, "r2scan_rvv10_gap_without_spin_orbit_coupling_eV": 3.37, "spin_orbit_coupling_included": false, "bare_ionisation_energy_eV": 4.51, "bare_electron_affinity_eV": 0.3}, "film": {"formula": "PdCoO2", "space_group": "R-3m", "lattice_lengths_A": [2.817, 2.817, 17.74], "face": "(01-12)", "cells_in_the_ending": 1, "outer_planes_before_relaxing": "O, PdCo at 0.5 Å, O at 1.1 Å, O at 2.4 Å", "on_the_relaxed_bare_face": "each element's outermost atom lies at a depth of 0.0 Å for O, 0.6 Å for Co and 0.6 Å for Pd", "note": "The lattice lengths are the unstrained crystal's, and the bare levels the strained film's.", "bare_work_function_eV": 5.19}, "fit": "3 cells of PdCoO₂(01-12) on 3 of ScAlN₂(010), with [01-1-1] along [10-1], in 49.2 Å² and 156 atoms; the film is strained by −0.3% and −4.9% in the plane and +2.5% along its normal", "values": {"electron_barrier_eV": 2.7, "hole_barrier_eV": 1.51, "work_of_separation_J_per_m2": 1.69, "shortest_distance_across_A": 2.01, "interface_dipole_eV": 2.18}, "standard_errors": {}, "definitions": {"electron_barrier_eV": "The substrate's conduction edge less the Fermi level.", "hole_barrier_eV": "The Fermi level less the substrate's valence edge.", "work_of_separation_J_per_m2": "The energy to part the interface into two relaxed slabs, with the film still strained.", "shortest_distance_across_A": "The shortest distance between an atom of the substrate and one of the film.", "interface_dipole_eV": "How far joining raises the film's levels against the substrate's, from where a common vacuum level puts them."}, "search": ["the learned potential PET-MAD, with D3's dispersion, relaxed 32 placings, and has a work of separation of 1.80 J/m² for this one", "ScAlN₂ ends, before relaxing and in one cell of its face, in ScN, AlN at 1.0 Å, AlN at 2.8 Å", "PdCoO₂ ends, before relaxing and in one cell of its face, in O, PdCo at 0.5 Å, O at 1.1 Å, O at 2.4 Å", "ScAlN₂'s indices are on its ordered cell's axes, and its (010) is the (10-10) face of its parent wurtzite"], "other_endings": [], "bonding": "shortest distance across 2.01 Å (O–Sc, the film's atom first); contacts within 1.17 times their covalent radii and 0.7 Å of both atoms' shortest: O–Sc 6.1 per nm² at 2.01–2.69 Å, Co–N 2.0 per nm² at 2.14 Å, Pd–Sc 4.1 per nm² at 2.53–2.83 Å, Co–Sc 4.1 per nm² at 2.78–3.18 Å", "structure": {"cell_A": [[3.322, 4.934, 0.0], [-6.643, 4.934, 0.0], [0.0, 0.0, 48.0]], "symbols": "Sc N Al N N Al N Sc Sc N Al N N Al N Sc Sc N Al N N Al N Sc Sc N Al N N Al N Sc Sc N Al N N Al N Sc Sc N Al N N Al N Sc Sc N Al N N Al N Sc Sc N Al N N Al N Sc Sc N Al N N Al N Sc Sc N Al N N Al N Sc Sc N Al N N Al N Sc Sc N Al N N Al N Sc O Co Pd O O Co Pd O O Co Pd O O Co Pd O O Co Pd O O Co Pd O O Co Pd O O Co Pd O O Co Pd O O Co Pd O O Co Pd O O Co Pd O O Co Pd O O Co Pd O O Co Pd O", "substrate_atoms": 96, "positions_from_the_learned_potential_A": [[-3.33, 4.9, 7.07], [-3.33, 7.8, 7.09], [-1.67, 7.37, 7.93], [-1.67, 5.45, 8.07], [-1.67, 7.9, 9.74], [-4.99, 4.84, 9.86], [-3.33, 5.24, 10.77], [-3.33, 7.41, 10.81], [-3.32, 4.94, 12.88], [-3.32, 7.71, 12.93], [-1.66, 7.31, 13.86], [-1.66, 5.43, 13.98], [-1.66, 7.9, 15.63], [-4.98, 4.84, 15.75], [-3.32, 5.24, 16.68], [-3.32, 7.4, 16.72], [-3.32, 4.94, 18.8], [-3.32, 7.71, 18.85], [-1.66, 7.31, 19.77], [-1.66, 5.43, 19.89], [-1.66, 7.9, 21.54], [-4.98, 4.84, 21.66], [-3.32, 5.24, 22.59], [-3.32, 7.4, 22.64], [-3.31, 4.94, 24.7], [-3.31, 7.72, 24.76], [-1.64, 7.33, 25.68], [-1.65, 5.45, 25.79], [-1.53, 7.98, 27.42], [-4.87, 4.92, 27.56], [-3.23, 5.61, 28.36], [-3.28, 7.68, 28.45], [-3.33, 9.84, 7.07], [-0.01, 2.86, 7.09], [-4.99, 7.37, 7.93], [-4.99, 5.45, 8.07], [1.66, 2.97, 9.74], [1.66, 4.84, 9.86], [-0.0, 0.31, 10.77], [-0.0, 2.47, 10.81], [-0.0, 0.0, 12.88], [-0.0, 2.77, 12.93], [-4.98, 7.31, 13.86], [-4.98, 5.43, 13.98], [1.66, 2.96, 15.63], [1.66, 4.84, 15.75], [-0.0, 0.31, 16.68], [-0.0, 2.47, 16.72], [-0.0, 0.0, 18.8], [-0.0, 2.77, 18.85], [-4.98, 7.31, 19.77], [-4.98, 5.43, 19.89], [1.66, 2.96, 21.54], [1.66, 4.84, 21.66], [-0.0, 0.31, 22.59], [-0.0, 2.47, 22.64], [-0.02, 0.02, 24.73], [-0.02, 2.75, 24.74], [-4.98, 7.31, 25.64], [-4.98, 5.44, 25.76], [1.59, 2.92, 27.41], [1.49, 4.76, 27.61], [-0.05, 0.07, 28.36], [-0.05, 2.18, 28.33], [-0.01, 4.9, 7.07], [-3.33, 2.86, 7.09], [-1.67, 2.43, 7.93], [1.65, 5.45, 8.07], [-1.67, 2.97, 9.74], [-1.67, 4.84, 9.86], [-0.0, 5.24, 10.77], [-3.33, 2.47, 10.81], [-0.0, 4.94, 12.88], [-3.32, 2.77, 12.93], [-1.66, 2.38, 13.86], [1.66, 5.43, 13.98], [-1.66, 2.96, 15.63], [-1.66, 4.84, 15.75], [-0.0, 5.24, 16.68], [-3.32, 2.47, 16.72], [-0.0, 4.94, 18.8], [-3.32, 2.77, 18.85], [-1.66, 2.38, 19.77], [1.66, 5.43, 19.89], [-1.66, 2.96, 21.54], [-1.66, 4.84, 21.66], [-0.0, 5.24, 22.59], [-3.32, 2.47, 22.64], [-0.01, 4.93, 24.7], [-3.32, 2.78, 24.72], [-1.69, 2.38, 25.66], [1.62, 5.43, 25.84], [-1.68, 3.0, 27.4], [-1.65, 4.89, 27.6], [-0.08, 5.24, 28.62], [-3.27, 2.47, 28.54], [-5.67, 4.63, 40.93], [2.6, 4.64, 40.31], [-4.67, 6.18, 40.28], [-3.64, 7.8, 39.77], [2.86, 4.99, 38.51], [-3.33, 8.22, 37.93], [0.55, 1.64, 37.91], [1.56, 3.22, 37.33], [-3.0, 8.65, 36.11], [1.88, 3.65, 35.52], [-5.32, 5.3, 35.52], [-4.3, 6.88, 34.9], [2.22, 4.09, 33.71], [-3.96, 7.31, 33.08], [-0.09, 0.73, 33.15], [0.92, 2.32, 32.58], [-3.58, 7.69, 31.1], [1.24, 2.73, 30.83], [-5.99, 4.47, 30.58], [-5.04, 6.08, 30.07], [-3.45, 2.99, 40.93], [-1.83, 7.93, 40.31], [-2.45, 4.54, 40.28], [-1.42, 6.16, 39.77], [-1.57, 8.28, 38.51], [-1.11, 6.57, 37.93], [-3.88, 4.93, 37.91], [-2.87, 6.51, 37.33], [-0.79, 7.01, 36.11], [-2.55, 6.94, 35.52], [-3.11, 3.65, 35.52], [-2.1, 5.23, 34.91], [-2.22, 7.37, 33.7], [-1.8, 5.65, 33.07], [-4.58, 4.07, 33.13], [-3.55, 5.6, 32.45], [-1.52, 6.03, 31.24], [-3.26, 5.83, 30.46], [-0.48, 7.64, 30.98], [-2.71, 4.1, 30.16], [-1.24, 1.34, 40.93], [0.38, 6.29, 40.31], [-0.24, 2.89, 40.28], [0.79, 4.51, 39.77], [0.65, 6.64, 38.51], [1.1, 4.93, 37.93], [-1.67, 3.29, 37.91], [-0.66, 4.86, 37.33], [1.43, 5.36, 36.11], [-0.33, 5.3, 35.52], [-0.89, 2.01, 35.52], [0.12, 3.59, 34.93], [-0.03, 5.74, 33.72], [0.44, 4.03, 33.13], [-2.31, 2.39, 33.18], [-1.3, 3.95, 32.49], [0.8, 4.48, 31.34], [-0.92, 4.4, 30.64], [1.77, 6.07, 30.84], [-0.49, 2.68, 30.22]], "relaxed_positions_A": [[-3.33, 4.9, 7.07], [-3.33, 7.8, 7.09], [-1.67, 7.37, 7.93], [-1.67, 5.45, 8.07], [-1.67, 7.9, 9.74], [-4.99, 4.84, 9.86], [-3.33, 5.24, 10.77], [-3.33, 7.41, 10.81], [-3.32, 4.94, 12.88], [-3.32, 7.71, 12.93], [-1.66, 7.31, 13.86], [-1.66, 5.43, 13.98], [-1.66, 7.9, 15.63], [-4.98, 4.84, 15.75], [-3.32, 5.24, 16.68], [-3.32, 7.4, 16.72], [-3.32, 4.94, 18.8], [-3.32, 7.71, 18.85], [-1.66, 7.31, 19.77], [-1.66, 5.43, 19.89], [-1.66, 7.9, 21.54], [-4.98, 4.84, 21.66], [-3.32, 5.24, 22.59], [-3.32, 7.4, 22.64], [-3.31, 4.95, 24.7], [-3.31, 7.74, 24.76], [-1.64, 7.34, 25.68], [-1.65, 5.46, 25.8], [-1.53, 7.99, 27.43], [-4.87, 4.93, 27.57], [-3.23, 5.62, 28.39], [-3.28, 7.69, 28.46], [-3.33, 9.84, 7.07], [-0.01, 2.86, 7.09], [-4.99, 7.37, 7.93], [-4.99, 5.45, 8.07], [1.66, 2.97, 9.74], [1.66, 4.84, 9.86], [-0.0, 0.31, 10.77], [-0.0, 2.47, 10.81], [0.0, 0.0, 12.88], [0.0, 2.77, 12.93], [-4.98, 7.31, 13.86], [-4.98, 5.43, 13.98], [1.66, 2.96, 15.63], [1.66, 4.84, 15.75], [0.0, 0.31, 16.68], [0.0, 2.47, 16.72], [0.0, 0.0, 18.8], [0.0, 2.77, 18.85], [-4.98, 7.31, 19.77], [-4.98, 5.43, 19.89], [1.66, 2.96, 21.54], [1.66, 4.84, 21.66], [0.0, 0.31, 22.59], [0.0, 2.47, 22.64], [-0.01, 0.02, 24.73], [-0.02, 2.76, 24.75], [-4.98, 7.31, 25.64], [-4.97, 5.45, 25.77], [1.59, 2.91, 27.42], [1.5, 4.76, 27.59], [-0.06, 0.09, 28.32], [-0.06, 2.19, 28.33], [-0.01, 4.9, 7.07], [-3.33, 2.86, 7.09], [-1.67, 2.43, 7.93], [1.65, 5.45, 8.07], [-1.67, 2.97, 9.74], [-1.67, 4.84, 9.86], [-0.0, 5.24, 10.77], [-3.33, 2.47, 10.81], [0.0, 4.94, 12.88], [-3.32, 2.77, 12.93], [-1.66, 2.38, 13.86], [1.66, 5.43, 13.98], [-1.66, 2.96, 15.63], [-1.66, 4.84, 15.75], [0.0, 5.24, 16.68], [-3.32, 2.47, 16.72], [0.0, 4.94, 18.8], [-3.32, 2.77, 18.85], [-1.66, 2.38, 19.77], [1.66, 5.43, 19.89], [-1.66, 2.96, 21.54], [-1.66, 4.84, 21.66], [0.0, 5.24, 22.59], [-3.32, 2.47, 22.64], [-0.02, 4.93, 24.7], [-3.32, 2.8, 24.73], [-1.7, 2.38, 25.65], [1.62, 5.43, 25.82], [-1.7, 2.99, 27.4], [-1.65, 4.89, 27.61], [-0.07, 5.25, 28.6], [-3.27, 2.47, 28.55], [-5.66, 4.6, 40.98], [2.6, 4.62, 40.35], [-4.66, 6.15, 40.32], [-3.63, 7.77, 39.81], [2.87, 4.96, 38.56], [-3.32, 8.19, 37.98], [0.55, 1.61, 37.95], [1.56, 3.19, 37.37], [-3.0, 8.63, 36.15], [1.89, 3.62, 35.56], [-5.31, 5.27, 35.56], [-4.3, 6.85, 34.95], [2.22, 4.06, 33.75], [-3.95, 7.27, 33.12], [-0.09, 0.71, 33.19], [0.93, 2.28, 32.61], [-3.59, 7.65, 31.21], [1.24, 2.69, 30.84], [-6.0, 4.42, 30.68], [-5.03, 6.02, 30.12], [-3.44, 2.96, 40.98], [-1.83, 7.9, 40.35], [-2.44, 4.51, 40.32], [-1.41, 6.13, 39.81], [-1.56, 8.25, 38.56], [-1.11, 6.54, 37.98], [-3.88, 4.9, 37.95], [-2.87, 6.48, 37.37], [-0.78, 6.98, 36.15], [-2.54, 6.91, 35.56], [-3.1, 3.63, 35.56], [-2.09, 5.2, 34.96], [-2.22, 7.34, 33.74], [-1.79, 5.61, 33.11], [-4.57, 4.02, 33.18], [-3.55, 5.56, 32.52], [-1.52, 6.0, 31.29], [-3.26, 5.82, 30.52], [-0.47, 7.62, 31.02], [-2.7, 4.08, 30.17], [-1.23, 1.31, 40.98], [0.39, 6.26, 40.35], [-0.23, 2.86, 40.32], [0.8, 4.48, 39.81], [0.65, 6.61, 38.56], [1.11, 4.9, 37.98], [-1.66, 3.26, 37.95], [-0.65, 4.84, 37.37], [1.43, 5.34, 36.15], [-0.33, 5.27, 35.56], [-0.88, 1.98, 35.56], [0.12, 3.56, 34.97], [-0.02, 5.7, 33.75], [0.45, 3.99, 33.16], [-2.3, 2.34, 33.21], [-1.3, 3.91, 32.53], [0.8, 4.43, 31.38], [-0.92, 4.38, 30.67], [1.77, 6.04, 30.87], [-0.49, 2.65, 30.24]], "largest_force_eV_per_A": 0.026}, "notes_on_the_results": {"known_limit": "Against measurements of liquid metals on crystals with a gap, this method's works of separation did worse than predicting no change. They are those of ideal, clean faces, and can be many times the measured ones, above all on diamond, SiC and nitrides. "}, "run_times": ["structure search with the learned potential PET-MAD and D3 (156 atoms): 208 s on 16 vCPUs (AMD EPYC).", "r²SCAN+rVV10 potentials and edges of a bulk crystal in our DFT code (8 atoms): 4 s on 16 vCPUs (AMD EPYC).", "HSE06 band edges of a bulk crystal in our DFT code (8 atoms): 5 s on 16 vCPUs (AMD EPYC).", "r²SCAN+rVV10 relaxation of a slab in our DFT code, 3 runs (60 to 156 atoms): 115 to 362 s each on 16 vCPUs (Intel Xeon).", "r²SCAN+rVV10 single point of a slab in our DFT code, 3 runs (60 to 156 atoms): 53 to 621 s each on 16 vCPUs (Intel Xeon)."]}